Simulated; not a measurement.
{"property": "nucleation of a metal on a surface: a small cluster, flat against heaped", "metal": "Sn", "atoms": 2, "substrate": "bare Si(100), with buckled dimers (p(2×2))", "series": ["Sn clusters on bare Si(100), with buckled dimers (p(2×2)), by the number of atoms", "Clusters of 2 atoms on bare Si(100), with buckled dimers (p(2×2)), by the metal", "Clusters of 2 Sn atoms, by the substrate"], "slab": "The slab was cut from the bulk crystal, with 7 atomic layers and an H-capped back. The lowest 2 layers and their H are held. Its cell has 72 atoms. The p(2×2) buckling stands in for the real face's closely related c(4×2).", "method": "Plane-wave PAW DFT, with a dipole correction, a 2×2 k-mesh shifted off Γ and 0.03 eV of Gaussian smearing, from which the energies are extrapolated to none. r²SCAN+rVV10 (cutoff 510 eV) chose the structures. PBEsol (510 eV) and rev-vdW-DF2 (510 eV) relaxed those again wherever they give a value, with no wider search. All are on r²SCAN+rVV10's lattice. HSE06+D3(BJ) (510 eV) gives single points on r²SCAN+rVV10's structures. In the DFT code each final energy had a search for lower electronic states with collinear spins, which doesn't try every magnetic order. There is no spin–orbit, zero-point or thermal term, and no vibrations were calculated. The free atom is in each method's lowest state, which needn't be the real atom's.", "search": "The learned potentials PET-MAD-S v1.6.0 and PET-OMat-S v1.0.0 (with D3) and a third one relaxed 350 random, grown and altered starts, and any that split or came within 4.3 Å of its periodic image was dropped. r²SCAN+rVV10 at 450 eV on a 1×1 k-mesh shifted off Γ began to relax 11 of their low structures, and went on with 7, of which 2 had the full settings. A potential also chose some of the relaxations' steps, but every structure here ends on DFT's own forces (at most 0.06 eV/Å, or 0.08 in the other relaxed methods). In rev-vdW-DF2 the lone adatom is a lower one, at another site or spin than the one that is printed, from a separate search for its diffusion in the same cell. The clusters had no such search, so that is left out of the agreement on the binding's sign.", "definitions": "A cluster is heaped if an atom sits on top of others, or stands over 1.2 Å above one and clearly further from the slab, so an upright one counts. Any other is called flat, and can be tilted, puckered or even three-dimensional. Either may be a saddle. One under which a bond of the slab has parted counts apart, as reacted. Reactions, alloying and defects weren't searched for. But for their difference, the energies are of the lower of flat and heaped, and a positive binding is a gain.", "known_errors": "This method missed our own marks against measurements. In r²SCAN+rVV10, dimers' binding on metals had a median error of 47% (0.09 eV; always guessing the measured median gives 34%), too strong in 6 of 14, with the right sign in 10 of 11 changes over 0.1 eV. Lone atoms' binding, nearly all on metals, had a median error of 26% (0.53 eV; always guessing the measured median gives 15%), too strong in 21 of 26, with the right sign in 48 of 62 changes over 0.1 eV. Whether the flat cluster of six is the lower gave the observed wetting in 50 of 59 pairs, and wrongly said 'wets' in 9 and 'does not wet' in 0, while guessing that metals alone are wetted gets 50. No nitride, silica or passivated face was among these. A search of twice the effort from another seed, on 25 random pairs of this sort, ended over 0.1 eV lower for 8 of 129 structures and as much higher for 1 (by at most 1.2 eV, or 11% of that one's binding against free atoms). It found 6 forms that the first hadn't, and missed 3. With a denser mesh (and a metal one layer thicker) or a wider sheet, the binding per atom of 12 clusters of four against free atoms moved by at most 0.09 eV (2%). Heaped less flat moved by at most 0.11 eV (10% of its mean size), but for one case whose new search missed the lowest heap, by 2.0 eV.", "doubts": ["Some of these results are doubtful; see the notes after them."], "energies_eV": {"binding per atom, against lone adatoms": {"r²SCAN+rVV10": 0.29, "PBEsol": 0.22, "rev-vdW-DF2": 0.21, "HSE06+D3(BJ)": 0.26}, "binding of the last atom, against a lone adatom": {"r²SCAN+rVV10": 0.58, "PBEsol": 0.44, "rev-vdW-DF2": 0.43, "HSE06+D3(BJ)": 0.52}, "binding per atom, against free atoms": {"r²SCAN+rVV10": 3.77, "PBEsol": 3.77, "rev-vdW-DF2": 3.53, "HSE06+D3(BJ)": 3.73}}, "agreement_on_the_sign": {"binding per atom, against lone adatoms": "all 3 methods agree"}, "forms_not_found": {"heaped": "Of the heaped structures that r²SCAN+rVV10 followed, 3 became flat."}, "structures_in_r²SCAN+rVV10": {"surface_cell_ang": [[10.87, 0.0], [0.0, 10.87]], "flat": {"shape": "a line", "raised_atoms": 0, "distances_between_neighbours_ang": [3.01], "each_atom's_nearest_in_the_slab_ang": ["Si 2.66, Si 2.70, Si 2.81", "Si 2.66, Si 2.70, Si 2.81"], "heights_over_the_clean_slab's_highest_atom_but_H_ang": [1.05, 1.05], "largest_move_of_a_slab_atom_but_H_ang": 0.47, "bader_charge_e": 0.48, "atoms'_Hirshfeld_moments_muB": [0.0, 0.0], "moment_of_the_cell_muB": 0.0, "highest_filled_and_lowest_empty_level_on_the_mesh_from_the_vacuum_eV": [-4.76, -4.24], "binding_within_the_cluster_lifted_off_and_frozen_eV": 2.36, "binding_of_that_frozen_cluster_to_the_slab_eV": 5.19, "distance_to_its_periodic_image_ang": 8.9, "atoms_from_its_middle_ang": ["Sn -1.12 1.00 0.00", "Sn 1.12 -1.00 0.00"], "nearest_slab_atoms_ang": ["Si -0.55 3.20 -1.40", "Si 0.55 -3.20 -1.40", "Si 3.33 -0.65 -1.51", "Si -3.33 0.65 -1.51", "Si -1.41 1.43 -2.76", "Si 1.41 -1.43 -2.76"]}}, "states_in_HSE06+D3(BJ)": {"flat": {"moment_of_the_cell_muB": 2.0, "highest_filled_and_lowest_empty_level_on_the_mesh_from_the_vacuum_eV": [-4.87, -4.07]}, "clean slab": {"band_edges_from_the_vacuum_on_a_2x2_mesh_through_Gamma_eV": [-5.52, -4.79]}}, "lone_adatom": {"binding_against_the_free_atom_eV": {"r²SCAN+rVV10": 3.48, "PBEsol": 3.55, "rev-vdW-DF2": 3.31, "HSE06+D3(BJ)": 3.47}, "in_r²SCAN+rVV10": {"each_atom's_nearest_in_the_slab_ang": ["Si 2.67, Si 2.67, Si 2.79"], "heights_over_the_clean_slab's_highest_atom_but_H_ang": [0.97], "largest_move_of_a_slab_atom_but_H_ang": 0.56, "bader_charge_e": 0.41, "atoms'_Hirshfeld_moments_muB": [0.0], "moment_of_the_cell_muB": 0.0, "highest_filled_and_lowest_empty_level_on_the_mesh_from_the_vacuum_eV": [-4.91, -4.32]}}, "free_atom's_unpaired_electrons": {"r²SCAN+rVV10": 2.0, "PBEsol": 2.0, "rev-vdW-DF2": 2.0, "HSE06+D3(BJ)": 2.0}, "clean_slab_in_r²SCAN+rVV10": {"band_edges_from_the_vacuum_on_a_2x2_mesh_through_Gamma_eV": [-5.36, -4.98]}, "notes_on_the_results": {"doubts": ["Under the lone adatom, a slab atom over 4.5 Å away moved by 0.5 Å, so its energy may include a change of the surface itself.", "The program questioned the state or energy of the lone adatom in HSE06+D3(BJ) (dispersion_reference_change), the free atom in PBEsol (fractionally_occupied_shell), the free atom in rev-vdW-DF2 (fractionally_occupied_shell) and the clean slab in HSE06+D3(BJ) (dispersion_reference_change)."]}, "run_times": ["relaxations with a learned potential, and not DFT, 5 runs (73 to 74 atoms): 1 to 13 s each on one shared H100.", "search for a cluster's structures on the learned potential PET-MAD-S v1.6.0, 2 runs (73 to 74 atoms): 171 to 305 s each on 8 vCPUs (AMD EPYC).", "search for a cluster's structures on the learned potential PET-OMat-S v1.0.0, 2 runs (73 to 74 atoms): 115 to 356 s each on 8 vCPUs (AMD EPYC, Intel Xeon).", "r²SCAN+rVV10 points of a first look at a cluster, in the DFT code, 8 runs (73 to 74 atoms): 76 to 328 s each on 8 vCPUs (AMD EPYC, AMD EPYC 9755, Intel Xeon).", "r²SCAN+rVV10 points of a first look at a cluster (first steps chosen on PET-MAD-S v1.6.0, corrected to them), in the DFT code, 4 runs (73 to 74 atoms): 90 to 131 s each on 8 vCPUs (AMD EPYC, AMD EPYC 9755).", "r²SCAN+rVV10 points of a first look at a cluster (first steps chosen on PET-OMat-S v1.0.0, corrected to them), in the DFT code, 7 runs (73 to 74 atoms): 74 to 253 s each on 8 vCPUs (AMD EPYC, Intel Xeon).", "r²SCAN+rVV10 points that relax a cluster (first steps chosen on PET-MAD-S v1.6.0, corrected to them), in the DFT code (74 atoms): 153 s on 8 vCPUs (AMD EPYC 9755).", "r²SCAN+rVV10 points that relax a cluster, in the DFT code (74 atoms): 20 s on 8 vCPUs (AMD EPYC 9755).", "r²SCAN+rVV10 points that relax a cluster (first steps chosen on PET-OMat-S v1.0.0, corrected to them), in the DFT code, 4 runs (73 to 74 atoms): 22 to 184 s each on 8 vCPUs (AMD EPYC, AMD EPYC 9755).", "r²SCAN+rVV10 points that relax a cluster, with the search for lower states (first steps chosen on PET-MAD-S v1.6.0, corrected to them), in the DFT code, 2 runs (74 atoms): 287 to 447 s each on 16 vCPUs (AMD EPYC 9755, Intel Xeon).", "r²SCAN+rVV10 points that relax a cluster, with the search for lower states, in the DFT code (74 atoms): 254 s on 16 vCPUs (AMD EPYC).", "PBEsol points that relax a cluster, with the search for lower states (first steps chosen on PET-MAD-S v1.6.0, corrected to them), in the DFT code (74 atoms): 108 s on 16 vCPUs (Intel Xeon).", "rev-vdW-DF2 points that relax a cluster, with the search for lower states (first steps chosen on PET-MAD-S v1.6.0, corrected to them), in the DFT code (74 atoms): 138 s on 16 vCPUs (AMD EPYC).", "HSE06+D3(BJ) single point of a cluster on its slab, with the search for lower states, in the DFT code, 2 runs (73 to 74 atoms): 28 to 36 s each on one H100.", "r²SCAN+rVV10 single points of a cluster lifted off its slab, with the search for lower states, in the DFT code (2 atoms): 44 s on 8 vCPUs (AMD EPYC 9755).", "r²SCAN+rVV10 relaxation of a clean slab (72 atoms): 71 s on 16 vCPUs (AMD EPYC).", "test of whether clusters break a slab's bonds, on the learned potential PET-MAD-S v1.6.0 (76 atoms): 135 s on 4 vCPUs (Intel Xeon).", "test of whether clusters break a slab's bonds, on the learned potential PET-OMat-S v1.0.0 (76 atoms): 93 s on 4 vCPUs (Intel Xeon).", "drawing of a cluster's random starts, 14 runs (73 to 78 atoms): 2 to 4 s each on 4 vCPUs (AMD EPYC, Intel Xeon).", "r²SCAN+rVV10 points that relax a cluster, with the search for lower states (first steps chosen on PET-OMat-S v1.0.0, corrected to them), in the DFT code (73 atoms): 397 s on 16 vCPUs (Intel Xeon).", "PBEsol relaxation of a clean slab, 2 runs (72 atoms): 16 to 53 s each on 16 vCPUs (AMD EPYC).", "PBEsol points that relax a cluster, with the search for lower states (first steps chosen on PET-OMat-S v1.0.0, corrected to them), in the DFT code (73 atoms): 188 s on 16 vCPUs (Intel Xeon).", "rev-vdW-DF2 relaxation of a clean slab, 2 runs (72 atoms): 32 to 65 s each on 16 vCPUs (AMD EPYC).", "rev-vdW-DF2 points that relax a cluster, with the search for lower states (first steps chosen on PET-OMat-S v1.0.0, corrected to them), in the DFT code (73 atoms): 106 s on 16 vCPUs (AMD EPYC).", "r²SCAN+rVV10 single point of a clean slab, with the search for lower states, in the DFT code (72 atoms): 67 s on 16 vCPUs (AMD EPYC).", "r²SCAN+rVV10 states of a free atom in the DFT code (1 atoms): 259 s on 8 vCPUs (AMD EPYC).", "r²SCAN+rVV10 single point of a clean slab, for its band edges, in the DFT code (72 atoms): 10 s on one H200.", "PBEsol single point of a clean slab, with the search for lower states, in the DFT code (72 atoms): 50 s on 16 vCPUs (AMD EPYC).", "PBEsol states of a free atom in the DFT code (1 atoms): 78 s on 8 vCPUs (AMD EPYC).", "rev-vdW-DF2 single point of a clean slab, with the search for lower states, in the DFT code (72 atoms): 58 s on 16 vCPUs (AMD EPYC).", "rev-vdW-DF2 states of a free atom in the DFT code (1 atoms): 86 s on 8 vCPUs (AMD EPYC).", "HSE06+D3(BJ) single point of a clean slab, with the search for lower states, in the DFT code (72 atoms): 29 s on one H100.", "HSE06+D3(BJ) states of a free atom in the DFT code (1 atoms): 126 s on 8 vCPUs (AMD EPYC).", "HSE06+D3(BJ) single point of a clean slab, for its band edges, in the DFT code (72 atoms): 12 s on one H200."]}